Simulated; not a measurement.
{"property": "how strain changes a point defect's energies", "host": "quartz-type GeO2", "formula": "GeO2", "defect": "Hf on a site of Ge paired with a vacancy of Ge", "symbol": "Hf_Ge–v_Ge", "method": "Plane-wave PAW DFT, in a supercell of 126 sites with one k-point away from Γ, Gaussian smearing of 0.01 eV and no symmetry, at 0 K and without vibrations, dispersion or spin–orbit coupling. Each charge starts from its own lowest site, structure and spin, which a search of many sites, rebonded shapes and random moves had found in r²SCAN and HSE06, without strain and with an older build. HSE06 relaxed the atoms to 0.005 eV/Å without strain, and to 0.01 at each strain of the series. DD-r²SCAN and r²SCAN each moved the atoms again, without strain. Each method has its own lattice and elastic constants, and its cutoff's middle is 510 eV in HSE06, 570 eV in DD-r²SCAN and 570 eV in r²SCAN. DD-r²SCAN is a dielectric-dependent global hybrid on r²SCAN, whose 33.9% of exact exchange is the inverse of r²SCAN's optical permittivity. Each relaxed cell was searched for lower electronic states, with an open shell's net spin held. A strained one starts from the unstrained structure and magnetic order, so another form may come lower under strain. Dipoles come from the stress less the perfect supercell's, averaged over the defect's own symmetry. Charged formation energies have Kumagai and Oba's correction, with r²SCAN's static permittivity and its slope in the strain. Their dipoles take the band edge's own slope, in place of the program's estimated offset.", "known_error": "Against measurements, and as a share of their mean size, HSE06 missed the volumes of 12 dopants in Si, Ge, GaAs and diamond by 20% on average, the pressure shifts of 16 levels in Si, Ge, GaAs and InP by 19%, and the traceless dipoles of 6 defects in Si and diamond by 26%, with every clear sign right. Most of those levels' shifts are largely the band's own. No other host was checked, and so no oxide or nitride.", "definitions": "Strain and stress are positive in tension. The conventional cell's a lies along x and its b in the plane of x and y, and tensors are listed as xx, yy, zz, yz, xz and xy. The elastic dipole is minus the formation energy's slope in the strain, with the atoms' chemical potentials fixed. The relaxation volume is that energy's slope in the pressure, where 1 Å³ is 6.24 meV/GPa. It's the crystal's change of volume at a fixed number of sites. An atom's listed neighbours are only its nearest, and may leave out bonds that are over about a tenth longer. So these volumes and the series leave out the new site that a vacancy's atom may take elsewhere, which its formation volume and enthalpy would include. A charged defect's values depend on where its electrons go, and have the Fermi level tied to the valence band's top unless they name the conduction band. Where a strain splits either edge, dipoles and slopes take its mean, while the series takes the highest valence state and the lowest conduction one. Under biaxial strain the crystal is a film on the named plane with a free face, and under uniaxial stress a bar along the named direction with free sides, both by linear elasticity. Slopes are for the printed orientation under each equivalent plane or direction. The series takes at each sign the one that lowers the energy most, as if the defect could turn. Each charge is oriented and turned by itself, so the difference of two charges' printed slopes needn't be a level's. The values hold only for the printed form and its copies under the host's symmetry. Any form on an unlike site or along an unlike bond wasn't strained, though it can lie close in energy and have slopes of the other sign.", "notes": ["By the search it can also take the charge -4, -2, +1 and +2, at which it wasn't strained.", "All the methods share a supercell and k-point that needn't have the host's symmetry. Where an unpaired electron has nearly equal orbitals to choose from, that can pick one or turn the dipole.", "In HSE06 even the far atoms around the charge -1 moved by a mean 0.10 Å, so its dipole probably depends on the supercell."], "host_crystal": {"space_group": "P3_121", "a_b_c_Å": {"HSE06": [5.066, 5.066, 5.698], "DD-r²SCAN": [4.996, 4.996, 5.633], "r²SCAN": [4.987, 4.987, 5.675]}, "volume_per_atom_Å3": {"HSE06": 14.07, "DD-r²SCAN": 13.53, "r²SCAN": 13.58}, "bulk_modulus_GPa": {"HSE06": 37, "DD-r²SCAN": 39, "r²SCAN": 40}, "elastic_constants_in_HSE06_GPa": {"C11": 62, "C12": 19, "C13": 22, "C14": -3, "C24": 3, "C33": 99, "C44": 37, "C56": -3, "C66": 22}, "band_gap_eV": {"HSE06": 5.51, "DD-r²SCAN": 7.84, "r²SCAN": 4.22}, "gap_under_pressure_meV_per_GPa": {"HSE06": 56.0, "DD-r²SCAN": 51.3, "r²SCAN": 41.7}, "dipole_to_add_per_unit_charge_for_the_conduction_band_in_HSE06_eV": [2.2, 2.2, 1.5, 0.0, 0.0, 0.0]}, "states": [{"charge": 0, "net_spin_μB": 0, "structure_in_HSE06": {"point_group_within_0.1_Å": "1", "in_words": "One Hf lies between the sites, with 4 O at 1.93 to 2.03 Å. One O lies between the sites, with 2 O at 1.39 to 1.46 Å. One O lies between the sites, with 1 Ge at 1.73 Å and 1 Hf at 1.97 Å. A site of Ge, which in the perfect crystal has 4 neighbours at a mean 1.74 Å, is empty, with 1 O at 1.38 Å and 2 O at 1.72 to 1.79 Å from its middle. A site of Ge, which in the perfect crystal has 4 neighbours at a mean 1.74 Å, is empty, with 2 O at 1.80 to 1.89 Å from its middle. A site of O, which in the perfect crystal has 2 neighbours at a mean 1.74 Å, is empty, with 1 Ge at 1.66 Å from its middle. In all, the count of empty sites is 4, and that of guests and atoms off their own sites 3. The host's other largest moves are O by 0.72 Å, O by 0.47 Å, O by 0.45 Å and O by 0.44 Å.", "nearest_atoms_Å": ["O 0.46 -1.49 1.67", "Hf 0.32 -0.36 -0.92", "O -0.55 1.05 0.14", "O 0.15 -2.80 1.36", "O 1.87 -1.46 2.04", "Ge -1.57 2.28 0.81", "O 1.48 -2.03 -0.89", "O -1.02 -0.42 -2.33", "O 1.64 0.74 -1.80", "O -2.38 3.44 -0.18"]}, "Bader_charges_and_volumes_in_HSE06": "Hf +2.76 e and 12.5 Å³; O -0.09 e and 11.1 Å³; O -1.32 e and 18.9 Å³; the perfect host's Ge +2.60 e and 7.5 Å³; the perfect host's O -1.30 e and 17.3 Å³", "elastic_dipole_eV": {"HSE06": [-0.7, -12.4, 3.4, 0.2, -4.1, 4.6], "DD-r²SCAN": [-1.1, -11.9, 3.0, 0.2, -4.8, 3.5], "r²SCAN": [-1.1, -10.2, 2.3, 0.5, -4.7, 2.9]}, "relaxation_volume_Å3": {"HSE06": -20.0, "DD-r²SCAN": -19.9, "r²SCAN": -17.3}, "slopes_of_the_formation_energy": {"meV_per_%_of_biaxial_strain": {"(0 0 1)": {"HSE06": 146, "DD-r²SCAN": 143, "r²SCAN": 124}}, "meV_per_%_of_strain_under_uniaxial_stress": {"[1 0 0]": {"HSE06": -19, "DD-r²SCAN": -18, "r²SCAN": -18}, "[1 1 0]": {"HSE06": 45, "DD-r²SCAN": 52, "r²SCAN": 39}, "[0 1 0]": {"HSE06": 137, "DD-r²SCAN": 120, "r²SCAN": 105}}}}, {"charge": -1, "net_spin_μB": 1, "structure_in_HSE06": {"point_group_within_0.04_Å": "1", "in_words": "One Hf lies between the sites, with 5 O at 1.97 to 2.09 Å and 1 O at 2.64 Å. One O lies between the sites, with 1 Ge at 1.70 Å and 1 Hf at 2.04 Å. One O lies between the sites, with 1 O at 1.30 Å. A site of Ge, which in the perfect crystal has 4 neighbours at a mean 1.74 Å, is empty, with 1 O at 1.69 Å and 1 O at 1.89 Å from its middle. A site of O, which in the perfect crystal has 2 neighbours at a mean 1.74 Å, is empty, with 1 Ge at 1.69 Å from its middle. In all, the count of empty sites is 5, and that of guests and atoms off their own sites 4. The host's other largest moves are O by 0.71 Å, O by 0.54 Å, O by 0.54 Å and O by 0.53 Å. The largest moments, in μB, are 0.62 on O and 0.34 on O.", "nearest_atoms_Å": ["Hf -0.19 -0.10 -0.84", "O -1.15 1.82 0.69", "O -0.86 -0.85 0.98", "O 1.74 -0.05 -0.21", "O -2.35 1.43 1.03", "Ge 3.25 0.23 0.52", "O 0.47 1.16 -2.36", "O 0.08 -1.71 -1.96", "O -2.17 -0.10 -1.33", "O 4.74 0.37 -0.38", "O 0.90 -2.83 1.16"]}, "Bader_charges_and_volumes_in_HSE06": "Hf +2.83 e and 10.8 Å³; O -1.32 e and 18.7 Å³; O -0.22 e and 14.3 Å³", "elastic_dipole_eV": {"HSE06": [-7.4, 10.4, -4.0, 5.3, 5.4, -4.9], "DD-r²SCAN": [-6.8, 10.1, -5.0, 5.5, 6.2, -4.7], "r²SCAN": [-6.0, 8.8, -5.3, 4.6, 6.2, -4.1]}, "relaxation_volume_Å3": {"HSE06": 1.8, "DD-r²SCAN": 1.8, "r²SCAN": 1.2}, "relaxation_volume_with_the_Fermi_level_at_the_conduction_band_Å3": {"HSE06": -7.2, "DD-r²SCAN": -6.4, "r²SCAN": -5.5}, "slopes_of_the_formation_energy": {"meV_per_%_of_biaxial_strain": {"(0 0 1)": {"HSE06": -48, "DD-r²SCAN": -53, "r²SCAN": -52}}, "meV_per_%_of_strain_under_uniaxial_stress": {"[1 0 0]": {"HSE06": 88, "DD-r²SCAN": 83, "r²SCAN": 80}, "[1 1 0]": {"HSE06": -23, "DD-r²SCAN": -24, "r²SCAN": -20}, "[0 1 0]": {"HSE06": -119, "DD-r²SCAN": -117, "r²SCAN": -113}}}}], "levels": [{"transition": "(0/-1)", "above_the_valence_band_eV": {"HSE06": 2.82, "DD-r²SCAN": 3.89, "r²SCAN": 2.02}, "growth_of_its_distance_from_the_valence_band_meV_per_GPa": {"HSE06": 136, "DD-r²SCAN": 135, "r²SCAN": 115}, "growth_of_its_distance_from_the_conduction_band_meV_per_GPa": {"HSE06": -80, "DD-r²SCAN": -84, "r²SCAN": -74}}], "agreement_of_the_methods": "Each of the defect's volumes and slopes has 3 methods. Of the 13 that aren't close to zero, they agree on every sign, and their range is a median 15% of the largest size. They agree on the order of the charges' volumes.", "series_in_HSE06": {"hydrostatic_pressure": {"volume_change_%": [-1.5, 0.0, 1.5], "pressure_GPa": [0.57, 0.0, -0.55], "band_gap_eV": [5.543, 5.513, 5.48], "charge_0": {"change_in_formation_energy_meV": [-69, 0, 69], "mean_distance_from_Hf_to_its_4_nearest_O_Å": [1.966, 1.968, 1.97], "mean_distance_from_an_empty_site_of_Ge_to_its_neighbours_less_any_that_has_left_its_site_Å": [1.734, 1.736, 1.739]}, "charge_-1": {"change_in_formation_energy_meV": [6, 0, -9], "mean_distance_from_Hf_to_its_5_nearest_O_Å": [2.044, 2.044, 2.045], "mean_distance_from_an_empty_site_of_Ge_to_its_neighbours_less_any_that_has_left_its_site_Å": [1.788, 1.787, 1.783]}, "(0/-1)_above_the_valence_band_eV": [2.891, 2.816, 2.737]}, "biaxial_strain_on_(0 0 1)": {"strain_%": [-2.0, -1.0, 0.0, 1.0, 2.0], "stress_GPa": [-1.51, -0.73, 0.0, 0.7, 1.36], "volume_change_per_unit_strain": 1.55, "band_gap_eV": [5.557, 5.546, 5.513, 5.474, 5.432], "rise_of_the_valence_top_beyond_its_mean_slope_meV": [26, 3, 0, 0, 0], "charge_0": {"change_in_formation_energy_meV": [-287, -145, 0, 147, 296], "mean_distance_from_Hf_to_its_4_nearest_O_Å": [1.962, 1.965, 1.968, 1.971, 1.975], "mean_distance_from_an_empty_site_of_Ge_to_its_neighbours_less_any_that_has_left_its_site_Å": [1.744, 1.74, 1.736, 1.732, 1.726]}, "charge_-1": {"change_in_formation_energy_meV": [75, 48, 0, -47, -87], "mean_distance_from_Hf_to_its_5_nearest_O_Å": [2.044, 2.044, 2.044, 2.046, 2.048], "mean_distance_from_an_empty_site_of_Ge_to_its_neighbours_less_any_that_has_left_its_site_Å": [1.775, 1.781, 1.787, 1.789, 1.79]}, "(0/-1)_above_the_valence_band_eV": [3.179, 3.008, 2.816, 2.622, 2.432]}, "uniaxial_stress_along_[1 0 0]_unless_another_is_named": {"strain_%": [-1.0, 0.0, 1.0], "stress_GPa": [-0.52, 0.0, 0.54], "volume_change_per_unit_strain": 0.58, "band_gap_eV": [5.525, 5.513, 5.498], "charge_0": {"direction": ["[0 1 0]", null, "[1 0 0]"], "change_in_formation_energy_meV": [-132, 0, -20], "mean_distance_from_Hf_to_its_4_nearest_O_Å": [1.964, 1.968, 1.968], "mean_distance_from_an_empty_site_of_Ge_to_its_neighbours_less_any_that_has_left_its_site_Å": [1.741, 1.736, 1.739]}, "charge_-1": {"direction": ["[1 0 0]", null, "[0 1 0]"], "change_in_formation_energy_meV": [-83, 0, -121], "mean_distance_from_Hf_to_its_5_nearest_O_Å": [2.042, 2.044, 2.043], "mean_distance_from_an_empty_site_of_Ge_to_its_neighbours_less_any_that_has_left_its_site_Å": [1.786, 1.787, 1.787]}, "(0/-1)_above_the_valence_band_eV": [2.865, 2.816, 2.715]}}, "run_times": ["HSE06 relaxation and search for lower states of the perfect supercell, in the DFT code (126 atoms): 28 s on one H200.", "HSE06 relaxation and search for lower states, in the DFT code, 2 runs (125 atoms): 28 to 41 s each on one H100.", "HSE06 relaxations and searches for lower states under strain of the perfect supercell, in the DFT code, 4 runs (126 atoms): 38 to 70 s each on one H200.", "HSE06 relaxations and searches for lower states under strain, in the DFT code, 2 runs (125 atoms): 173 to 210 s each on one H100.", "DD-r²SCAN relaxation and search for lower states of the perfect supercell, in the DFT code (126 atoms): 34 s on one H200.", "DD-r²SCAN relaxation and search for lower states, in the DFT code, 2 runs (125 atoms): 41 to 61 s each on one H100.", "r²SCAN relaxation and search for lower states of the perfect supercell, in the DFT code (126 atoms): 163 s on 8 vCPUs (AMD EPYC).", "r²SCAN relaxation and search for lower states, in the DFT code, 2 runs (125 atoms): 308 to 310 s each on 8 vCPUs (AMD EPYC 9755)."]}